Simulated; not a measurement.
{"series": "Single impacts of Ar at 25 eV on Si(111), with one H on each top Si atom, along the normal", "what_changes": "the aim", "about": "These values are gathered from the members' own records, and the series may have further members that aren't given here. A pair of members is compared in the methods that have both. The methods disagree on it if two put it in opposite orders, each by more than any stated margin, and it's otherwise too close to tell if one is within that margin. Signs are counted likewise. A percentage is null where the mean size is within the margin. Agreement between methods doesn't show that they're right.", "quantities": [{"quantity": "the share of its energy that the projectile takes away, in %", "methods_and_checks": ["Each value is from one trajectory of a neutral atom into a slab at rest, by Born–Oppenheimer dynamics in VASP in the functional that is named. It hasn't been checked against measurements. The periodic cells are small, which can change what leaves and the damage. Such cells were tested against much larger ones with Ar, on a learned potential. Where either cell lost an atom off its top, both lost as many in about 70%. The counts of broken bonds differed by 28% of their mean. Bonds are judged by distance."], "members": [{"member": "a point 0.1 Å from the highest Si atom", "note": "In r²SCAN: The Ar is reflected, and keeps 2.50 eV (10.0% of its energy). Knocked off the top: H. Once relaxed, atoms of the slab that have moved by over 1 Å: 1 Si (it began level with the host's top). The furthest move is 4.47 Å. Bonds between its remaining atoms that are broken: 3 Si–Si. New ones: 7 Si–Si (2.37 to 2.73 Å).", "r²SCAN": 10.0}, {"member": "point 1 of an evenly scattered sequence", "note": "In r²SCAN: The Ar is still trapped at the end, and once relaxed lies 3.9 Å beneath the host's top, 2.55 Å from the nearest Si. Nothing leaves within 533 fs. Once relaxed, atoms of the slab that have moved by over 1 Å: 2 Si (the deepest began 3.9 Å beneath the host's top). The furthest move is 1.65 Å. Bonds between its remaining atoms that are broken: 1 Si–Si. New ones: 2 Si–Si (2.66 to 2.75 Å). Its own record lists a doubt.", "r²SCAN": 0.0}]}, {"quantity": "the projectile's greatest depth beneath the host's highest atom, in Å", "methods_and_checks": ["Each value is from one trajectory of a neutral atom into a slab at rest, by Born–Oppenheimer dynamics in VASP in the functional that is named. It hasn't been checked against measurements."], "members": [{"member": "a point 0.1 Å from the highest Si atom", "r²SCAN": 0.03}, {"member": "point 1 of an evenly scattered sequence", "note": "Its own record lists a doubt.", "r²SCAN": 4.41}]}, {"quantity": "the greatest kinetic energy of any of the slab's atoms, in eV", "methods_and_checks": ["Each value is from one trajectory of a neutral atom into a slab at rest, by Born–Oppenheimer dynamics in VASP in the functional that is named. It hasn't been checked against measurements."], "members": [{"member": "a point 0.1 Å from the highest Si atom", "r²SCAN": 7.01}, {"member": "point 1 of an evenly scattered sequence", "note": "Its own record lists a doubt.", "r²SCAN": 4.05}]}, {"quantity": "the potential energy at the step with the greatest force on the projectile, in eV", "methods_and_checks": ["Single points in VASP on structures from one r²SCAN trajectory for each member, counted from the slab at rest and the projectile far away. All the methods share those structures, and what an impact leaves is partly chance, so their agreement doesn't make a jump between members a trend. No such energy has been checked against a measurement."], "members": [{"member": "a point 0.1 Å from the highest Si atom", "r²SCAN": 7.47, "r²SCAN+rVV10": 7.37, "PBEsol": 7.07, "RPBE": 7.64}, {"member": "point 1 of an evenly scattered sequence", "note": "Its own record lists a doubt.", "r²SCAN": 16.78, "r²SCAN+rVV10": 16.51, "PBEsol": 15.26, "RPBE": 17.02}], "agreement": {"margin": 0.2, "all methods": {"on_each_member's_sign": {"agree": 2, "disagree": 0}, "on_each_pair's_order": {"agree": 1, "disagree": 0}}, "r²SCAN+rVV10 against r²SCAN": {"on_each_member's_sign": {"agree": 2, "disagree": 0}, "on_each_pair's_order": {"agree": 1, "disagree": 0}, "mean_difference": -0.185, "mean_absolute_difference_as_percent_of_the_mean_size": 1.5, "mean_absolute_difference_in_changes_between_members_as_percent_of_their_mean_size": 1.8}, "PBEsol against r²SCAN": {"on_each_member's_sign": {"agree": 2, "disagree": 0}, "on_each_pair's_order": {"agree": 1, "disagree": 0}, "mean_difference": -0.96, "mean_absolute_difference_as_percent_of_the_mean_size": 7.9, "mean_absolute_difference_in_changes_between_members_as_percent_of_their_mean_size": 12.0}, "RPBE against r²SCAN": {"on_each_member's_sign": {"agree": 2, "disagree": 0}, "on_each_pair's_order": {"agree": 1, "disagree": 0}, "mean_difference": 0.205, "mean_absolute_difference_as_percent_of_the_mean_size": 1.7, "mean_absolute_difference_in_changes_between_members_as_percent_of_their_mean_size": 0.8}}}, {"quantity": "the lasting energy of the relaxed slab and of all that left it, in eV", "methods_and_checks": ["Single points in VASP on structures from one r²SCAN trajectory for each member, counted from the slab at rest and the projectile far away. All the methods share those structures, and what an impact leaves is partly chance, so their agreement doesn't make a jump between members a trend. No such energy has been checked against a measurement. The periodic cells are small, which can change what leaves and the damage. Such cells were tested against much larger ones with Ar, on a learned potential. Where either cell lost an atom off its top, both lost as many in about 70%. The counts of broken bonds differed by 28% of their mean. Bonds are judged by distance."], "members": [{"member": "a point 0.1 Å from the highest Si atom", "note": "One k-point couples the damage to its periodic images, so each method's value includes +0.05 eV, by which a shifted 2×2 mesh changes r²SCAN's on the same structures.", "r²SCAN": 9.24, "r²SCAN+rVV10": 9.17, "PBEsol": 7.99, "RPBE": 8.29}, {"member": "point 1 of an evenly scattered sequence", "note": "One k-point couples the damage to its periodic images, so each method's value includes +0.13 eV, by which a shifted 2×2 mesh changes r²SCAN's on the same structures. Its own record lists a doubt.", "r²SCAN": 7.0, "r²SCAN+rVV10": 6.79, "PBEsol": 5.91, "RPBE": 6.93}], "agreement": {"margin": 0.3, "all methods": {"on_each_member's_sign": {"agree": 2, "disagree": 0}, "on_each_pair's_order": {"agree": 1, "disagree": 0}}, "r²SCAN+rVV10 against r²SCAN": {"on_each_member's_sign": {"agree": 2, "disagree": 0}, "on_each_pair's_order": {"agree": 1, "disagree": 0}, "mean_difference": -0.14, "mean_absolute_difference_as_percent_of_the_mean_size": 1.7, "mean_absolute_difference_in_changes_between_members_as_percent_of_their_mean_size": 6.2}, "PBEsol against r²SCAN": {"on_each_member's_sign": {"agree": 2, "disagree": 0}, "on_each_pair's_order": {"agree": 1, "disagree": 0}, "mean_difference": -1.17, "mean_absolute_difference_as_percent_of_the_mean_size": 14.4, "mean_absolute_difference_in_changes_between_members_as_percent_of_their_mean_size": 7.1}, "RPBE against r²SCAN": {"on_each_member's_sign": {"agree": 2, "disagree": 0}, "on_each_pair's_order": {"agree": 1, "disagree": 0}, "mean_difference": -0.51, "mean_absolute_difference_as_percent_of_the_mean_size": 6.3, "mean_absolute_difference_in_changes_between_members_as_percent_of_their_mean_size": 39.3}}}]}